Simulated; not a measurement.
{"material": "Pm-3m AuZn(110) on P3₁21 BiPO₄(10-10)", "family": "metals on semiconductors and insulators", "design": {"substrate": "BiPO4", "film": "AuZn", "fit": 1}, "method": "One abrupt interface between two stoichiometric slabs in vacuum, at 0 K, with the film strained to the substrate. Indices are on the axes of each space group's standard setting. Each crystal was relaxed beforehand in r²SCAN+rVV10 in VASP. The learned potential PET-MAD ranked its faces and endings, and with D3 chose the arrangement, and but for magnetic metals and some other magnets set the film's thinning and inner displacements and each slab's far face, which DFT holds as they are. r²SCAN+rVV10 in our DFT code (PAW, 480 eV, dipole correction) relaxed up to 6 Å on each side of the interface, and the same atoms of each slab alone, for up to three pairs of endings. The values are those of the pair with the highest work of separation less the cost of its two cuts, which is the potential's less what the bare slabs gain in DFT. Band edges are those of the unstrained bulk crystals in HSE06, plus any spin–orbit shift, lined up by the atoms' potentials in each slab's middle, and followed to the interface along any field there. The spin–orbit shifts of BiPO₄ are HSE06's own, on that build. They're how far the whole zone's edges move, against the mean potential, when the coupling is turned on.", "check_against_measurements": {"summary": "The barriers were compared with published measurements on 249 pairs, whatever face was measured and with a pair's two barriers related by its measured gap, and were 0.45 eV off for electrons and 0.53 for holes (root mean square), with the largest misses on wide gaps. Their differences between two substrates under one metal beat predicting none, though for electrons only narrowly without the gaps of over 5 eV, but those between two metals on one substrate didn't: they were 0.44 eV off against 0.38, though 70% of those measured at 0.2 eV or more had the right sign. The works were compared with those of 62 pairs, mostly from liquid drops on ceramics or glass and then raised by 28% (the median by which the solid metals' calculated surface energies exceed their liquids' measured surface tensions), and were 0.76 J/m² too high on average, most of all on nitrides, SiC and diamond, and their differences were worse than predicting none (1.04 against 0.54 J/m²). The dipole is unchecked. Where two metals' barriers were calculated to differ by 0.65 eV or more, the measured difference was typically a third of that, so a ranking of metals is the calculation's, and may not hold in real contacts. The 25 electron barriers that were calculated at 0.6 eV or less, with 1.5 eV or more for holes, were 0.5 eV too low on average. About a fifth of the library was added after this comparison: most of its magnets, ordered alloys and semimetals, every crystal of over 24 atoms, and those with Pr, Nd or a noble gas. Eleven electron barriers with those metals, seven of them Cr's, were then 0.77 eV off, or 0.43 without Cr on BN, which was 2.2 eV too low. Three more were stopped unfinished.", "properties": {"electron barrier": {"bar": "missed, with an error in a change of substrate of 0.63 eV, against a bar of 0.40 and 1.31 for predicting no change", "least_change_taken_as_resolved": "0.65 eV"}, "hole barrier": {"bar": "missed, with an error in a change of substrate of 0.80 eV, against a bar of 0.40 and 1.71 for predicting no change", "least_change_taken_as_resolved": "0.8 eV"}}, "failed": {"a barrier's change between two metals on one substrate": "an error of 0.44 eV, against a bar of 0.40 and 0.38 for predicting no change", "work of separation": "an error in a change of 1.04 J/m², against a bar of 0.45 and 0.54 for predicting no change"}}, "known_limit": "Against measurements of liquid metals on crystals with a gap, this method's works of separation did worse than predicting no change. They are those of ideal, clean faces, and can be many times the measured ones, above all on diamond, SiC and nitrides.", "warnings": ["Nothing tests how far the two crystals would react in time, or whether this interface could be grown. Other faces, endings or oxygen contents can give very different values."], "caution": "Some of these results are doubtful; see the notes after them.", "substrate": {"formula": "BiPO4", "space_group": "P3_121", "lattice_lengths_A": [6.953, 6.953, 6.444], "face": "(10-10)", "cells_in_the_ending": 1, "outer_planes_before_relaxing": "O, BiO at 0.8 Å, PO at 1.3 Å, O at 2.4 Å (the cut goes through a plane of Bi₂PO₂, and leaves it partly filled, with BiPO)", "on_the_relaxed_bare_face": "each element's outermost atom lies at a depth of 0.0 Å for O, 1.0 Å for P and 1.4 Å for Bi", "hse06_gap_eV": 4.91, "r2scan_rvv10_gap_without_spin_orbit_coupling_eV": 4.89, "spin_orbit_coupling_included": true, "bare_ionisation_energy_eV": 8.96, "bare_electron_affinity_eV": 4.05}, "film": {"formula": "AuZn", "space_group": "Pm-3m", "lattice_lengths_A": [3.14, 3.14, 3.14], "face": "(110)", "cells_in_the_ending": 1, "outer_planes_before_relaxing": "AuZn, AuZn at 2.2 Å", "on_the_relaxed_bare_face": "each element's outermost atom lies at a depth of 0.0 Å for Zn and 0.3 Å for Au", "note": "The lattice lengths are the unstrained crystal's, and the bare levels the strained film's.", "bare_work_function_eV": 4.72}, "fit": "6 cells of AuZn(110) on 2 of BiPO₄(10-10), with [001] along [0001], in 89.6 Å² and 180 atoms; the film is strained by +4.4% and +2.6% in the plane and −3.0% along its normal", "values": {"electron_barrier_eV": null, "hole_barrier_eV": null, "work_of_separation_J_per_m2": null, "shortest_distance_across_A": 1.89, "interface_dipole_eV": null}, "standard_errors": {}, "definitions": {"electron_barrier_eV": "The substrate's conduction edge less the Fermi level.", "hole_barrier_eV": "The Fermi level less the substrate's valence edge.", "work_of_separation_J_per_m2": "The energy to part the interface into two relaxed slabs, with the film still strained.", "shortest_distance_across_A": "The shortest distance between an atom of the substrate and one of the film.", "interface_dipole_eV": "How far joining raises the film's levels against the substrate's, from where a common vacuum level puts them."}, "search": ["BiPO₄ ends, before relaxing and in one cell of its face, in O, BiO at 0.8 Å, PO at 1.3 Å, O at 2.4 Å (the cut goes through a plane of Bi₂PO₂, and leaves it partly filled, with BiPO)", "AuZn ends, before relaxing and in one cell of its face, in AuZn, AuZn at 2.2 Å"], "other_endings": [], "bonding": "shortest distance across 1.89 Å (Zn–O, the film's atom first); contacts within 1.17 times their covalent radii and 0.7 Å of both atoms' shortest: Zn–O 5.6 per nm² at 1.89–2.17 Å, Au–Bi 2.2 per nm² at 2.73–2.82 Å", "structure": {"cell_A": [[6.444, 0.0, 0.0], [0.0, 13.905, 0.0], [0.0, 0.0, 44.8]], "symbols": "O O Bi P O O O O Bi P O O O O O P Bi O O Bi P O O O O O Bi P O O O O O P Bi O O Bi P O O O O O Bi P O O O O P Bi O O O O Bi P O O O O Bi P O O O O O P Bi O O Bi P O O O O O Bi P O O O O O P Bi O O Bi P O O O O O Bi P O O O O P Bi O O Au Zn Au Zn Au Zn Au Zn Au Zn Au Zn Au Zn Au Zn Au Zn Au Zn Au Zn Au Zn Au Zn Au Zn Au Zn Au Zn Au Zn Au Zn Au Zn Au Zn Au Zn Au Zn Au Zn Au Zn Au Zn Au Zn Au Zn Au Zn Au Zn Au Zn Au Zn Au Zn Au Zn Au Zn Au Zn Au Zn", "substrate_atoms": 108, "positions_from_the_learned_potential_A": [[5.16, 0.03, 7.23], [3.15, 1.68, 6.94], [1.47, 1.08, 8.12], [4.29, 1.02, 7.92], [3.35, 0.53, 9.1], [5.23, 2.15, 8.48], [3.21, 4.66, 8.98], [1.25, 2.93, 9.21], [5.24, 3.73, 9.95], [2.28, 3.91, 9.95], [3.27, 3.07, 10.82], [1.35, 4.79, 10.81], [5.62, 1.94, 11.31], [5.33, 4.83, 12.16], [0.82, 0.26, 12.24], [0.0, 1.53, 12.55], [3.22, 1.67, 12.79], [3.27, 6.09, 12.91], [1.03, 2.61, 12.93], [1.07, 5.14, 13.04], [4.3, 5.0, 13.28], [3.45, 3.75, 13.56], [5.42, 1.31, 13.68], [5.14, 5.39, 14.51], [2.99, 1.29, 14.98], [1.12, 6.51, 15.18], [5.37, 0.14, 15.93], [2.15, 0.42, 15.93], [3.18, 6.51, 16.68], [1.31, 1.29, 16.87], [5.6, 5.39, 17.35], [5.32, 1.31, 18.18], [0.84, 3.75, 18.3], [0.0, 5.0, 18.57], [3.22, 5.14, 18.81], [3.27, 2.61, 18.93], [1.03, 6.09, 18.95], [1.07, 1.67, 19.06], [4.31, 1.55, 19.3], [3.5, 0.29, 19.65], [5.42, 4.79, 19.72], [5.2, 2.05, 20.44], [3.03, 4.59, 21.06], [1.1, 2.94, 21.4], [5.43, 3.72, 21.82], [1.95, 4.1, 22.06], [2.78, 3.51, 23.26], [0.92, 5.12, 22.48], [5.24, 1.74, 22.95], [6.18, 0.27, 24.74], [5.64, 1.66, 24.41], [2.33, 1.62, 24.3], [0.32, 2.73, 24.72], [4.38, 2.11, 25.23], [5.16, 6.98, 7.23], [3.15, 8.64, 6.94], [1.47, 8.03, 8.12], [4.29, 7.97, 7.92], [3.35, 7.48, 9.1], [5.23, 9.1, 8.48], [3.21, 11.61, 8.98], [1.25, 9.88, 9.21], [5.24, 10.68, 9.95], [2.28, 10.87, 9.95], [3.27, 10.02, 10.82], [1.35, 11.74, 10.81], [5.62, 8.89, 11.31], [5.33, 11.78, 12.16], [0.82, 7.21, 12.24], [0.0, 8.48, 12.55], [3.22, 8.62, 12.79], [3.27, 13.04, 12.91], [1.03, 9.56, 12.93], [1.07, 12.1, 13.04], [4.3, 11.96, 13.28], [3.45, 10.7, 13.56], [5.42, 8.26, 13.68], [5.14, 12.34, 14.51], [2.99, 8.24, 14.98], [1.12, 13.46, 15.18], [5.37, 7.1, 15.93], [2.15, 7.37, 15.93], [3.18, 13.46, 16.68], [1.31, 8.24, 16.87], [5.6, 12.34, 17.35], [5.32, 8.26, 18.18], [0.84, 10.7, 18.3], [0.0, 11.96, 18.57], [3.22, 12.1, 18.81], [3.27, 9.56, 18.93], [1.03, 13.04, 18.95], [1.07, 8.62, 19.06], [4.31, 8.5, 19.31], [3.51, 7.23, 19.64], [5.42, 11.71, 19.71], [5.22, 8.97, 20.47], [2.96, 11.61, 20.99], [1.06, 10.04, 21.62], [5.37, 10.69, 21.89], [1.83, 11.37, 22.01], [2.62, 11.16, 23.34], [0.76, 12.42, 22.13], [4.79, 8.74, 23.12], [0.01, 7.81, 24.9], [5.41, 8.88, 24.49], [1.97, 9.66, 24.77], [6.2, 10.24, 24.47], [4.28, 8.89, 25.57], [5.37, 13.15, 37.8], [0.54, 1.56, 37.86], [5.38, 1.56, 35.67], [0.54, 13.15, 35.7], [5.38, 13.15, 33.56], [0.54, 1.56, 33.56], [5.37, 1.35, 31.43], [0.58, 12.76, 31.55], [5.35, 12.68, 29.62], [0.74, 0.98, 29.52], [5.47, 0.91, 27.66], [0.47, 13.11, 26.26], [5.37, 8.51, 37.8], [0.54, 10.83, 37.86], [5.38, 10.83, 35.67], [0.54, 8.52, 35.7], [5.38, 8.52, 33.56], [0.54, 10.83, 33.56], [5.28, 10.39, 31.37], [0.64, 8.25, 31.26], [5.43, 8.12, 29.09], [0.46, 10.39, 29.22], [5.39, 11.21, 27.22], [0.53, 6.98, 26.56], [5.37, 3.88, 37.8], [0.54, 6.2, 37.86], [5.38, 6.2, 35.67], [0.54, 3.88, 35.7], [5.38, 3.88, 33.56], [0.54, 6.2, 33.56], [5.41, 6.06, 31.4], [0.49, 3.75, 31.42], [5.51, 3.27, 29.28], [0.64, 5.89, 29.23], [5.25, 5.3, 27.37], [0.57, 3.49, 26.68], [2.15, 13.15, 37.8], [3.77, 1.56, 37.86], [2.16, 1.56, 35.67], [3.76, 13.15, 35.7], [2.16, 13.15, 33.56], [3.77, 1.56, 33.56], [2.19, 1.62, 31.56], [3.7, 12.97, 31.53], [2.15, 12.61, 29.46], [3.56, 1.07, 29.39], [1.98, 1.26, 27.17], [3.58, 13.04, 27.19], [2.15, 8.51, 37.8], [3.77, 10.83, 37.86], [2.16, 10.83, 35.67], [3.76, 8.52, 35.7], [2.16, 8.52, 33.56], [3.77, 10.83, 33.56], [2.21, 10.44, 31.35], [3.68, 8.19, 31.25], [1.89, 8.31, 28.43], [3.69, 10.21, 28.98], [1.9, 11.1, 27.08], [3.91, 7.53, 26.96], [2.15, 3.88, 37.8], [3.77, 6.2, 37.86], [2.16, 6.2, 35.67], [3.76, 3.88, 35.7], [2.16, 3.88, 33.56], [3.77, 6.2, 33.56], [2.12, 5.95, 31.44], [3.87, 3.78, 31.35], [2.15, 3.48, 29.3], [3.65, 6.09, 29.36], [2.38, 5.33, 27.14], [3.88, 3.09, 27.04]], "relaxed_positions_A": [[5.16, 0.03, 7.23], [3.15, 1.68, 6.94], [1.47, 1.08, 8.12], [4.29, 1.02, 7.92], [3.35, 0.53, 9.1], [5.23, 2.15, 8.48], [3.21, 4.66, 8.98], [1.25, 2.93, 9.21], [5.24, 3.73, 9.95], [2.28, 3.91, 9.95], [3.27, 3.07, 10.82], [1.35, 4.79, 10.81], [5.62, 1.94, 11.31], [5.33, 4.83, 12.16], [0.82, 0.26, 12.24], [0.0, 1.53, 12.55], [3.22, 1.67, 12.79], [3.27, 6.09, 12.91], [1.03, 2.61, 12.93], [1.07, 5.14, 13.04], [4.3, 5.0, 13.28], [3.45, 3.75, 13.56], [5.42, 1.31, 13.68], [5.14, 5.39, 14.51], [2.99, 1.29, 14.98], [1.12, 6.51, 15.18], [5.37, 0.14, 15.93], [2.15, 0.42, 15.93], [3.18, 6.51, 16.68], [1.31, 1.29, 16.87], [5.6, 5.39, 17.35], [5.32, 1.31, 18.18], [0.84, 3.75, 18.3], [0.0, 5.0, 18.57], [3.22, 5.14, 18.81], [3.27, 2.61, 18.93], [1.03, 6.09, 18.95], [1.07, 1.67, 19.06], [4.3, 1.54, 19.3], [3.48, 0.27, 19.61], [5.42, 4.79, 19.7], [5.16, 1.99, 20.49], [2.98, 4.69, 21.03], [1.08, 3.02, 21.2], [5.46, 3.69, 21.88], [1.98, 4.02, 22.01], [2.88, 3.26, 23.03], [0.96, 4.94, 22.67], [5.66, 1.78, 22.98], [6.15, 0.25, 24.86], [5.8, 1.69, 24.49], [2.45, 1.43, 24.42], [0.51, 2.66, 24.94], [4.49, 2.23, 25.13], [5.16, 6.98, 7.23], [3.15, 8.64, 6.94], [1.47, 8.03, 8.12], [4.29, 7.97, 7.92], [3.35, 7.48, 9.1], [5.23, 9.1, 8.48], [3.21, 11.61, 8.98], [1.25, 9.88, 9.21], [5.24, 10.68, 9.95], [2.28, 10.87, 9.95], [3.27, 10.02, 10.82], [1.35, 11.74, 10.81], [5.62, 8.89, 11.31], [5.33, 11.78, 12.16], [0.82, 7.21, 12.24], [0.0, 8.48, 12.55], [3.22, 8.62, 12.79], [3.27, 13.04, 12.91], [1.03, 9.56, 12.93], [1.07, 12.1, 13.04], [4.3, 11.96, 13.28], [3.45, 10.7, 13.56], [5.42, 8.26, 13.68], [5.14, 12.34, 14.51], [2.99, 8.24, 14.98], [1.12, 13.46, 15.18], [5.37, 7.1, 15.93], [2.15, 7.37, 15.93], [3.18, 13.46, 16.68], [1.31, 8.24, 16.87], [5.6, 12.34, 17.35], [5.32, 8.26, 18.18], [0.84, 10.7, 18.3], [0.0, 11.96, 18.57], [3.22, 12.1, 18.81], [3.27, 9.56, 18.93], [1.03, 13.04, 18.95], [1.07, 8.62, 19.06], [4.31, 8.5, 19.31], [3.49, 7.23, 19.62], [5.41, 11.72, 19.7], [5.22, 8.96, 20.46], [2.97, 11.64, 20.95], [1.07, 10.02, 21.5], [5.39, 10.65, 21.93], [1.85, 11.31, 21.98], [2.68, 11.01, 23.26], [0.78, 12.35, 22.19], [4.64, 8.73, 23.06], [-0.08, 7.46, 24.48], [5.45, 8.68, 24.34], [2.11, 9.48, 24.74], [6.34, 9.96, 24.31], [4.46, 8.75, 25.55], [5.56, 13.1, 37.77], [0.73, 1.51, 37.83], [5.57, 1.52, 35.64], [0.73, 13.1, 35.67], [5.56, 13.1, 33.53], [0.73, 1.52, 33.53], [5.54, 1.34, 31.43], [0.79, 12.66, 31.52], [5.6, 12.68, 29.52], [0.95, 0.82, 29.54], [5.61, 1.07, 27.75], [0.38, 13.05, 26.42], [5.56, 8.47, 37.77], [0.73, 10.78, 37.83], [5.57, 10.79, 35.64], [0.73, 8.47, 35.67], [5.56, 8.47, 33.53], [0.73, 10.79, 33.53], [5.53, 10.42, 31.37], [0.77, 8.19, 31.3], [5.53, 8.29, 29.13], [0.77, 10.29, 29.27], [5.53, 10.9, 27.31], [0.63, 6.37, 25.84], [5.56, 3.83, 37.77], [0.73, 6.15, 37.83], [5.57, 6.15, 35.64], [0.73, 3.83, 35.67], [5.56, 3.83, 33.53], [0.73, 6.15, 33.53], [5.57, 5.92, 31.3], [0.71, 3.72, 31.4], [5.64, 3.36, 29.34], [0.79, 6.09, 29.19], [5.36, 5.31, 27.4], [0.71, 3.33, 26.94], [2.34, 13.1, 37.77], [3.95, 1.51, 37.83], [2.35, 1.52, 35.64], [3.95, 13.1, 35.67], [2.34, 13.1, 33.53], [3.95, 1.52, 33.53], [2.36, 1.62, 31.54], [3.93, 12.77, 31.5], [2.37, 12.46, 29.4], [3.73, 0.89, 29.47], [2.22, 1.02, 27.2], [3.9, 12.9, 27.23], [2.34, 8.47, 37.77], [3.95, 10.78, 37.83], [2.35, 10.79, 35.64], [3.95, 8.47, 35.67], [2.34, 8.47, 33.53], [3.95, 10.79, 33.53], [2.46, 10.3, 31.33], [3.94, 8.13, 31.33], [1.66, 8.2, 27.82], [3.55, 9.96, 28.86], [2.01, 11.08, 26.95], [4.07, 7.55, 27.03], [2.34, 3.83, 37.77], [3.95, 6.15, 37.83], [2.35, 6.15, 35.64], [3.95, 3.83, 35.67], [2.34, 3.83, 33.53], [3.95, 6.15, 33.53], [2.29, 5.93, 31.38], [3.98, 3.75, 31.34], [2.3, 3.35, 29.21], [3.75, 6.29, 29.3], [2.48, 5.32, 27.15], [3.96, 3.09, 27.05]], "largest_force_eV_per_A": 0.078}, "notes_on_the_results": {"warnings": ["BiPO₄'s bare levels, and so the dipole, are those of its partly filled plane, and may be far from a real surface's. So may the line-up, where the crystals hardly bond.", "The joined cell has rearranged, moving an atom of O in BiPO₄ by 1.4 Å and an atom of Zn in AuZn by 2.4 Å, and another search could end elsewhere.", "The crystals have begun to react or mix, and the values include that. These atoms have lost at least half of their shortest bonds to their own crystal, and are bonded to the other: 1 Zn of AuZn (from Au to O).", "Alone, the slab of BiPO₄ has rearranged, moving an atom of O by 2.9 Å. Its bare levels are that slab's, and the work is measured against it.", "Alone, the slab of AuZn has rearranged, moving an atom of Zn by 1.3 Å. Its bare levels are that slab's, and the work is measured against it.", "In the joined cell, through much of the slab of AuZn, some distances between neighbours have changed by about 0.4 Å beyond any strain, so it may no longer have the structure that is named.", "The comparison with measurements had no search of the whole zone, and took every spin–orbit shift from r²SCAN, so it doesn't test how the edges of BiPO₄ are found here."], "why_null": "Values of electron_barrier_eV, hole_barrier_eV, work_of_separation_J_per_m2 and interface_dipole_eV that aren't known to be sound are left out."}, "run_times": ["structure search with the learned potential PET-MAD and D3 (180 atoms): 512 s on 16 vCPUs (Intel Xeon).", "r²SCAN+rVV10 potentials and edges of a bulk crystal in our DFT code (18 atoms): 7 s on 16 vCPUs (AMD EPYC).", "HSE06 band edges of a bulk crystal in our DFT code (18 atoms): 23 s on 16 vCPUs (AMD EPYC).", "r²SCAN+rVV10 relaxation of a slab in our DFT code, 3 runs (72 to 180 atoms): 207 to 3,241 s each on 16 vCPUs (AMD EPYC, Intel Xeon).", "r²SCAN+rVV10 single point of a slab in our DFT code, 3 runs (72 to 180 atoms): 80 to 492 s each on 16 vCPUs (AMD EPYC).", "HSE06 band edges of BiPO₄, at listed points and over the zone, in our DFT code (18 atoms): 28 s on 16 vCPUs (AMD EPYC).", "HSE06 band edges of BiPO₄ over the zone, without and with spin–orbit coupling, each started from r²SCAN, in our DFT code (18 atoms): 442 s on 16 vCPUs (Intel Xeon)."]}